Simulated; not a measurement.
{"series": "The slip by [0 0 0 1] on (0 1 -1 0) in C40 crystals", "what_changes": "the crystal", "about": "These values are gathered from the members' own records, and the series may have further members that aren't given here. A pair of members is compared in the methods that have both. The methods disagree on it if two put it in opposite orders, each by more than any stated margin, and it's otherwise too close to tell if one is within that margin. Signs are counted likewise. A percentage is null where the mean size is within the margin. Agreement between methods doesn't show that they're right.", "quantities": [{"quantity": "the highest energy on the straight path, in mJ/m²", "methods_and_checks": ["r²SCAN relaxed a member in the DFT code, with plane waves and PAW, and any other functional is a single point on that structure, scaled to its own volume but for HSE06 and TASK. The energy of slip hasn't been checked against measurements."], "members": [{"member": "TiSi2", "r2SCAN": 2570.0, "PBEsol": 2768.0, "RPBE": 2385.0, "LDA": 2795.0}, {"member": "VSi2", "note": "r²SCAN gave atoms moments of up to 1.42 μB, though the host isn't a magnet. It tends to overstate metals' magnetism.", "r2SCAN": 3021.0, "PBEsol": 3232.0, "RPBE": 2788.0, "LDA": 3279.0}, {"member": "NbSi2", "r2SCAN": 3050.0, "PBEsol": 3243.0, "RPBE": 2839.0, "LDA": 3263.0}, {"member": "TaSi2", "r2SCAN": 3077.0, "PBEsol": 3216.0, "RPBE": 2802.0, "LDA": 3253.0}], "agreement": {"margin": 5.0, "all methods": {"on_each_member's_sign": {"agree": 4, "disagree": 0}, "on_each_pair's_order": {"agree": 3, "disagree": 3}}, "PBEsol against r2SCAN": {"on_each_member's_sign": {"agree": 4, "disagree": 0}, "on_each_pair's_order": {"agree": 4, "disagree": 2}, "mean_difference": 185.0, "mean_absolute_difference_as_percent_of_the_mean_size": 6.3, "mean_absolute_difference_in_changes_between_members_as_percent_of_their_mean_size": 14.3}, "RPBE against r2SCAN": {"on_each_member's_sign": {"agree": 4, "disagree": 0}, "on_each_pair's_order": {"agree": 5, "disagree": 1}, "mean_difference": -226.0, "mean_absolute_difference_as_percent_of_the_mean_size": 7.7, "mean_absolute_difference_in_changes_between_members_as_percent_of_their_mean_size": 18.8}, "LDA against r2SCAN": {"on_each_member's_sign": {"agree": 4, "disagree": 0}, "on_each_pair's_order": {"agree": 3, "disagree": 3}, "mean_difference": 218.0, "mean_absolute_difference_as_percent_of_the_mean_size": 7.4, "mean_absolute_difference_in_changes_between_members_as_percent_of_their_mean_size": 16.6}}}]}